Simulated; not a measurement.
{"formula": "La4As2S9", "space_group": "Pbcn", "property": "band gap", "method": {"name": "HSE06, without phonons or spin–orbit coupling, but for the values that name the coupling", "program": "dft", "known_error": "In our tests on 150 semiconductors to which it gave 1 to 4 eV, HSE06 missed the measured gap by 0.3 eV on average, and was up to about 1 eV too narrow in ionic ones."}, "structure": {"cell": {"a": 29.626, "b": 7.102, "c": 7.155}, "sites": [["La", "8d", 0.0565, 0.2048, 0.0435], ["La", "8d", 0.2066, 0.2941, 0.3156], ["As", "8d", 0.0956, 0.3048, 0.5694], ["S", "4c", 0, 0.9382, 0.25], ["S", "8d", 0.0405, 0.4158, 0.3852], ["S", "8d", 0.1196, 0.0758, 0.369], ["S", "8d", 0.1429, 0.4492, 0.0185], ["S", "8d", 0.2361, 0.0006, 0.0672]], "relaxed_in": "r²SCAN+rVV10", "starting_structure": "a guess, made by putting other elements into another crystal's structure, and relaxing or resizing it with learned potentials"}, "values": {"band_gap_eV": 2.88, "gap_type": "direct", "valence_top_at": "Γ", "conduction_bottom_at": "Γ", "least_direct_gap_eV": 2.88, "band_gap_with_spin_orbit_eV": 2.88}, "ground_state": {"method": "r²SCAN+rVV10", "program": "dft", "energy_above_hull_meV_per_atom": 0, "band_gap_eV": 2.27, "magnetic_order": "none"}, "notes_on_the_results": {"notes": ["Spin–orbit coupling doesn't change the gap in r²SCAN on this structure, and so is taken not to change HSE06's."]}, "run_times": {"this_property": ["HSE06 single point (60 atoms, 9 k-points): 83 s on 32 vCPUs (Intel Xeon).", "r²SCAN single point, 2 runs (60 atoms): 20 s (12 k-points) and 22 s (30 k-points) on 16 vCPUs.", "r²SCAN single point with band energies, 2 runs (60 atoms, 12 k-points): 47 s (bands at 10 k-points) and 1.7 min (bands at 25 k-points) on 16 vCPUs (Intel Xeon).", "r²SCAN+SOC single point with band energies (60 atoms, 12 k-points, with a search for the band edges over many further k-points): 4.1 min on 16 vCPUs (Intel Xeon).", "Together these used 2.7 vCPU-hours.", "Of these, the runs added for a study of the band edges with spin–orbit coupling (methods run: r²SCAN, r²SCAN+SOC) used 1.9 vCPU-hours.", "A calculation may also rest on runs that weren't added for it."]}}